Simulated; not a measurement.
{"material": "I4/mmm Gd₂BiO₂(001) on R-3m CuGaO₂(01-12)", "family": "metals on semiconductors and insulators", "design": {"substrate": "CuGaO2", "film": "Gd2BiO2", "fit": 1}, "method": "One abrupt interface between two stoichiometric slabs in vacuum, at 0 K, with the film strained to the substrate. Indices are on the axes of each space group's standard setting. Each crystal was relaxed beforehand in r²SCAN+rVV10 in VASP. The learned potential PET-MAD ranked its faces and endings, and with D3 chose the arrangement, and but for magnetic metals and some other magnets set the film's thinning and inner displacements and each slab's far face, which DFT holds as they are. r²SCAN+rVV10 in our DFT code (PAW, 480 eV, dipole correction) relaxed up to 6 Å on each side of the interface, and the same atoms of each slab alone, for up to three pairs of endings. The values are those of the pair with the highest work of separation less the cost of its two cuts, which is the potential's less what the bare slabs gain in DFT. Band edges are those of the unstrained bulk crystals in HSE06, plus any spin–orbit shift from r²SCAN in VASP, lined up by the atoms' potentials in each slab's middle, and followed to the interface along any field there.", "check_against_measurements": {"summary": "The barriers were compared with published measurements on 249 pairs, whatever face was measured and with a pair's two barriers related by its measured gap, and were 0.45 eV off for electrons and 0.53 for holes (root mean square), with the largest misses on wide gaps. Their differences between two substrates under one metal beat predicting none, though for electrons only narrowly without the gaps of over 5 eV, but those between two metals on one substrate didn't: they were 0.44 eV off against 0.38, though 70% of those measured at 0.2 eV or more had the right sign. The works were compared with those of 62 pairs, mostly from liquid drops on ceramics or glass and then raised by 28% (the median by which the solid metals' calculated surface energies exceed their liquids' measured surface tensions), and were 0.76 J/m² too high on average, most of all on nitrides, SiC and diamond, and their differences were worse than predicting none (1.04 against 0.54 J/m²). The dipole is unchecked. Where two metals' barriers were calculated to differ by 0.65 eV or more, the measured difference was typically a third of that, so a ranking of metals is the calculation's, and may not hold in real contacts. The 25 electron barriers that were calculated at 0.6 eV or less, with 1.5 eV or more for holes, were 0.5 eV too low on average. About a fifth of the library was added after this comparison: most of its magnets, ordered alloys and semimetals, every crystal of over 24 atoms, and those with Pr, Nd or a noble gas. Eleven electron barriers with those metals, seven of them Cr's, were then 0.77 eV off, or 0.43 without Cr on BN, which was 2.2 eV too low. Three more were stopped unfinished.", "properties": {"electron barrier": {"bar": "missed, with an error in a change of substrate of 0.63 eV, against a bar of 0.40 and 1.31 for predicting no change", "least_change_taken_as_resolved": "0.65 eV"}, "hole barrier": {"bar": "missed, with an error in a change of substrate of 0.80 eV, against a bar of 0.40 and 1.71 for predicting no change", "least_change_taken_as_resolved": "0.8 eV"}}, "failed": {"a barrier's change between two metals on one substrate": "an error of 0.44 eV, against a bar of 0.40 and 0.38 for predicting no change", "work of separation": "an error in a change of 1.04 J/m², against a bar of 0.45 and 0.54 for predicting no change"}}, "known_limit": "Against measurements of liquid metals on crystals with a gap, this method's works of separation did worse than predicting no change. They are those of ideal, clean faces, and can be many times the measured ones, above all on diamond, SiC and nitrides. Where our DFT code holds a lanthanide's 4f shell in the core, it uses pslibrary's PAW files with an added f projector. That projector was set by agreement with VASP, so a repeat in VASP isn't wholly independent. Our DFT code often warns that a k-mesh, which is shifted off Γ, lacks the crystal's symmetry. For 107 bulk crystals with that warning, the HSE06 gaps were within 0.1 eV of VASP's. Its effect on the slabs is untested.", "warnings": ["The 4f electrons of Gd are held in the core, as for a trivalent atom, by pslibrary's PAW files with an added f projector that was set by agreement with VASP.", "Nothing tests how far the two crystals would react in time, or whether this interface could be grown. Other faces, endings or oxygen contents can give very different values."], "caution": "Some of these results are doubtful; see the notes after them.", "substrate": {"formula": "CuGaO2", "space_group": "R-3m", "lattice_lengths_A": [2.96, 2.96, 17.18], "face": "(01-12)", "cells_in_the_ending": 1, "outer_planes_before_relaxing": "O, CuGa at 0.5 Å, O at 1.1 Å, O at 2.5 Å", "on_the_relaxed_bare_face": "each element's outermost atom lies at a depth of 0.0 Å for O, 0.6 Å for Cu and 0.6 Å for Ga", "hse06_gap_eV": 2.44, "r2scan_rvv10_gap_without_spin_orbit_coupling_eV": 1.27, "spin_orbit_coupling_included": true, "bare_ionisation_energy_eV": 5.91, "bare_electron_affinity_eV": 3.47}, "film": {"formula": "Gd2BiO2", "space_group": "I4/mmm", "lattice_lengths_A": [3.882, 3.882, 13.511], "face": "(001)", "cells_in_the_ending": 1, "outer_planes_before_relaxing": "Gd, O₂ at 1.1 Å, Gd at 2.3 Å", "on_the_relaxed_bare_face": "each element's outermost atom lies at a depth of 0.0 Å for Gd, 1.1 Å for O and 4.5 Å for Bi", "note": "The lattice lengths are the unstrained crystal's, and the bare levels the strained film's.", "bare_work_function_eV": 4.13}, "fit": "5 cells of Gd₂BiO₂(001) on 4 of CuGaO₂(01-12), with [120] along [4-1-3-1], in 70.8 Å² and 194 atoms; the film is strained by −2.6% and −3.5% in the plane and +2.4% along its normal", "values": {"electron_barrier_eV": 0.01, "hole_barrier_eV": 2.43, "work_of_separation_J_per_m2": 1.88, "shortest_distance_across_A": 2.37, "interface_dipole_eV": 0.64}, "standard_errors": {"electron_barrier_eV": 0.2, "hole_barrier_eV": 0.2, "interface_dipole_eV": 0.2}, "definitions": {"electron_barrier_eV": "The substrate's conduction edge less the Fermi level.", "hole_barrier_eV": "The Fermi level less the substrate's valence edge.", "work_of_separation_J_per_m2": "The energy to part the interface into two relaxed slabs, with the film still strained.", "shortest_distance_across_A": "The shortest distance between an atom of the substrate and one of the film.", "interface_dipole_eV": "How far joining raises the film's levels against the substrate's, from where a common vacuum level puts them.", "standard_errors": "Rough allowances for tied endings, a field in a slab, charge in r²SCAN's bands or a semimetal's gap on the k-mesh. They aren't statistical, and leave out the method's own error."}, "search": ["the learned potential PET-MAD, with D3's dispersion, relaxed 32 placings of 2 pairs of endings, and has a work of separation of 2.19 J/m² for this one", "CuGaO₂ ends, before relaxing and in one cell of its face, in O, CuGa at 0.5 Å, O at 1.1 Å, O at 2.5 Å", "Gd₂BiO₂ ends, before relaxing and in one cell of its face, in Gd, O₂ at 1.1 Å, Gd at 2.3 Å", "the potential has no spin, and was given Y in place of Gd"], "other_endings": [], "bonding": "shortest distance across 2.37 Å (Gd–O, the film's atom first); contacts within 1.17 times their covalent radii and 0.7 Å of both atoms' shortest: Gd–O 12.7 per nm² at 2.37–2.93 Å, Gd–Ga 4.2 per nm² at 2.97–3.06 Å, Gd–Cu 2.8 per nm² at 3.04–3.07 Å", "structure": {"cell_A": [[5.92, 5.976, 0.0], [-5.92, 5.976, 0.0], [0.0, 0.0, 48.0]], "symbols": "O Cu Ga O O Cu Ga O O Cu Ga O O Cu Ga O O Cu Ga O O Cu Ga O O Cu Ga O O Cu Ga O O Cu Ga O O Cu Ga O O Cu Ga O O Cu Ga O O Cu Ga O O Cu Ga O O Cu Ga O O Cu Ga O O Cu Ga O O Cu Ga O O Cu Ga O O Cu Ga O O Cu Ga O O Cu Ga O O Cu Ga O O Cu Ga O O Cu Ga O O Cu Ga O O Cu Ga O O Cu Ga O O Cu Ga O O Cu Ga O O Cu Ga O O Cu Ga O O Cu Ga O O Cu Ga O O Cu Ga O O Cu Ga O Bi Gd O O Gd Bi Gd O O Gd Bi Gd O O Gd Bi Gd O O Gd Bi Gd O O Gd Bi Gd O O Gd Bi Gd O O Gd Bi Gd O O Gd Bi Gd O O Gd Bi Gd O O Gd", "substrate_atoms": 144, "positions_from_the_learned_potential_A": [[-2.96, 7.83, 6.84], [-2.96, 6.06, 7.41], [-1.48, 8.84, 7.43], [0.0, 10.2, 7.79], [-1.48, 8.59, 9.34], [-1.48, 6.81, 9.84], [2.96, 3.85, 9.78], [4.44, 5.04, 10.32], [2.96, 3.35, 11.72], [-2.96, 7.55, 12.25], [4.44, 4.57, 12.25], [-0.0, 11.76, 12.78], [-1.48, 10.06, 14.17], [-1.48, 8.29, 14.7], [2.96, 5.3, 14.7], [-1.48, 6.51, 15.23], [2.96, 4.82, 16.63], [2.96, 3.04, 17.16], [-1.48, 6.03, 17.16], [-0.0, 7.25, 17.69], [4.44, 5.55, 19.09], [-1.48, 9.75, 19.61], [-2.96, 6.77, 19.61], [-1.48, 7.98, 20.14], [-2.96, 6.28, 21.54], [2.96, 4.51, 22.07], [-1.48, 7.5, 22.07], [-0.03, 8.71, 22.61], [-1.47, 7.04, 24.13], [4.43, 5.21, 24.63], [-2.95, 8.26, 24.45], [-1.49, 9.35, 25.25], [-3.02, 7.85, 27.34], [-2.99, 5.94, 27.37], [-1.48, 9.13, 27.16], [0.02, 10.22, 27.69], [-0.0, 1.85, 6.84], [0.0, 0.08, 7.41], [1.48, 2.86, 7.43], [2.96, 4.23, 7.79], [1.48, 2.61, 9.34], [-4.44, 6.81, 9.84], [-0.0, 3.85, 9.78], [1.48, 5.04, 10.32], [0.0, 3.35, 11.72], [-0.0, 1.58, 12.25], [1.48, 4.57, 12.25], [2.96, 5.78, 12.78], [1.48, 4.09, 14.17], [1.48, 2.31, 14.7], [0.0, 5.3, 14.7], [-4.44, 6.51, 15.23], [0.0, 4.82, 16.63], [0.0, 3.04, 17.16], [-4.44, 6.03, 17.16], [-2.96, 7.25, 17.69], [1.48, 5.55, 19.09], [1.48, 3.78, 19.61], [-0.0, 0.79, 19.61], [1.48, 2.0, 20.14], [0.0, 0.31, 21.54], [-0.0, 4.51, 22.07], [1.48, 1.52, 22.07], [-2.93, 8.71, 22.61], [-4.4, 7.05, 24.04], [1.45, 5.29, 24.61], [-0.05, 2.29, 24.52], [1.58, 3.47, 25.08], [0.16, 1.73, 26.39], [-5.7, 5.88, 26.8], [1.42, 3.17, 26.93], [3.05, 4.3, 27.86], [-0.0, 7.83, 6.84], [0.0, 6.06, 7.41], [1.48, 8.84, 7.43], [-2.96, 4.23, 7.79], [1.48, 8.59, 9.34], [1.48, 6.81, 9.84], [-0.0, 9.82, 9.78], [-4.44, 5.04, 10.32], [0.0, 9.33, 11.72], [0.0, 7.55, 12.25], [-4.44, 4.57, 12.25], [-2.96, 5.78, 12.78], [1.48, 10.06, 14.17], [1.48, 8.29, 14.7], [0.0, 11.28, 14.7], [1.48, 6.51, 15.23], [0.0, 10.79, 16.63], [-0.0, 9.02, 17.16], [1.48, 6.03, 17.16], [2.96, 7.25, 17.69], [-4.44, 5.55, 19.09], [1.48, 9.75, 19.61], [-0.0, 6.77, 19.61], [1.48, 7.98, 20.14], [0.0, 6.28, 21.54], [-0.0, 10.49, 22.07], [1.48, 7.5, 22.07], [2.94, 8.71, 22.63], [1.44, 7.06, 24.04], [-4.48, 5.26, 24.56], [-0.0, 8.28, 24.47], [1.39, 9.45, 25.14], [0.01, 7.75, 27.31], [0.07, 5.8, 27.05], [1.53, 9.08, 27.01], [-3.18, 4.16, 28.02], [2.96, 7.83, 6.84], [2.96, 6.06, 7.41], [-1.48, 2.86, 7.43], [0.0, 4.23, 7.79], [-1.48, 2.61, 9.34], [4.44, 6.81, 9.84], [-2.96, 3.85, 9.78], [-1.48, 5.04, 10.32], [-2.96, 3.35, 11.72], [2.96, 7.55, 12.25], [-1.48, 4.57, 12.25], [-0.0, 5.78, 12.78], [-1.48, 4.09, 14.17], [-1.48, 2.31, 14.7], [-2.96, 5.3, 14.7], [4.44, 6.51, 15.23], [-2.96, 4.82, 16.63], [-2.96, 3.04, 17.16], [4.44, 6.03, 17.16], [-0.0, 1.27, 17.69], [-1.48, 5.55, 19.09], [-1.48, 3.78, 19.61], [2.96, 6.77, 19.61], [-1.48, 2.0, 20.14], [2.96, 6.28, 21.54], [-2.96, 4.51, 22.07], [-1.48, 1.52, 22.07], [0.02, 2.73, 22.62], [4.43, 6.98, 24.02], [-1.42, 5.26, 24.7], [3.0, 8.29, 24.54], [-1.47, 3.47, 25.03], [2.81, 7.71, 26.4], [2.72, 5.85, 26.79], [-1.45, 1.83, 27.47], [0.26, 4.11, 27.98], [-1.31, 9.67, 41.16], [3.43, 6.08, 38.7], [5.21, 5.48, 37.52], [2.84, 4.29, 37.54], [-1.31, 9.66, 36.42], [3.44, 6.08, 34.16], [2.26, 8.44, 31.97], [2.85, 4.28, 30.88], [5.24, 5.46, 30.77], [3.47, 6.01, 29.7], [2.24, 8.47, 41.16], [1.06, 10.86, 38.7], [-3.08, 4.29, 37.52], [0.47, 9.07, 37.54], [2.25, 8.47, 36.42], [1.07, 10.86, 34.16], [-0.11, 1.3, 31.94], [0.51, 9.03, 30.71], [-3.08, 4.3, 30.92], [-4.77, 4.86, 29.69], [-2.49, 6.08, 41.16], [2.25, 2.49, 38.7], [-1.89, 7.87, 37.52], [-4.26, 6.68, 37.54], [-2.49, 6.08, 36.42], [2.26, 2.49, 34.16], [1.03, 4.89, 31.97], [-4.24, 6.71, 30.7], [-1.88, 7.91, 30.69], [2.24, 2.59, 29.7], [1.06, 4.88, 41.16], [-0.12, 7.27, 38.7], [1.66, 6.68, 37.52], [-0.71, 5.48, 37.54], [1.06, 4.88, 36.42], [-0.11, 7.27, 34.16], [-1.26, 9.66, 31.96], [-0.74, 5.51, 30.75], [1.66, 6.64, 30.71], [-0.11, 7.25, 29.66], [-0.13, 1.3, 41.16], [-1.3, 3.69, 38.7], [0.47, 3.09, 37.52], [4.02, 7.87, 37.54], [-0.12, 1.3, 36.42], [-1.3, 3.68, 34.16], [-2.49, 6.13, 31.95], [4.01, 7.86, 30.8], [0.45, 3.11, 30.81], [-1.36, 3.7, 29.66]], "relaxed_positions_A": [[-2.96, 7.83, 6.84], [-2.96, 6.06, 7.41], [-1.48, 8.84, 7.43], [0.0, 10.2, 7.79], [-1.48, 8.59, 9.34], [-1.48, 6.81, 9.84], [2.96, 3.85, 9.78], [4.44, 5.04, 10.32], [2.96, 3.35, 11.72], [-2.96, 7.55, 12.25], [4.44, 4.57, 12.25], [0.0, 11.76, 12.78], [-1.48, 10.06, 14.17], [-1.48, 8.29, 14.7], [2.96, 5.3, 14.7], [-1.48, 6.51, 15.23], [2.96, 4.82, 16.63], [2.96, 3.04, 17.16], [-1.48, 6.03, 17.16], [0.0, 7.25, 17.69], [4.44, 5.55, 19.09], [-1.48, 9.75, 19.61], [-2.96, 6.77, 19.61], [-1.48, 7.98, 20.14], [-2.96, 6.28, 21.54], [2.96, 4.51, 22.07], [-1.48, 7.5, 22.07], [-0.02, 8.73, 22.61], [-1.47, 7.04, 24.06], [4.44, 5.21, 24.61], [-2.95, 8.25, 24.46], [-1.48, 9.35, 25.24], [-3.05, 7.82, 27.37], [-2.99, 5.92, 27.4], [-1.47, 9.1, 27.17], [0.04, 10.23, 27.64], [-0.0, 1.85, 6.84], [0.0, 0.08, 7.41], [1.48, 2.86, 7.43], [2.96, 4.23, 7.79], [1.48, 2.61, 9.34], [-4.44, 6.81, 9.84], [-0.0, 3.85, 9.78], [1.48, 5.04, 10.32], [0.0, 3.35, 11.72], [0.0, 1.58, 12.25], [1.48, 4.57, 12.25], [2.96, 5.78, 12.78], [1.48, 4.09, 14.17], [1.48, 2.31, 14.7], [0.0, 5.3, 14.7], [-4.44, 6.51, 15.23], [0.0, 4.82, 16.63], [0.0, 3.04, 17.16], [-4.44, 6.03, 17.16], [-2.96, 7.25, 17.69], [1.48, 5.55, 19.09], [1.48, 3.78, 19.61], [0.0, 0.79, 19.61], [1.48, 2.0, 20.14], [0.0, 0.31, 21.54], [0.0, 4.51, 22.07], [1.48, 1.52, 22.07], [-2.94, 8.72, 22.6], [-4.41, 7.03, 24.01], [1.45, 5.3, 24.6], [-0.04, 2.29, 24.51], [1.57, 3.47, 25.06], [0.14, 1.72, 26.34], [-5.7, 5.88, 26.77], [1.45, 3.16, 26.92], [3.04, 4.29, 27.83], [-0.0, 7.83, 6.84], [0.0, 6.06, 7.41], [1.48, 8.84, 7.43], [-2.96, 4.23, 7.79], [1.48, 8.59, 9.34], [1.48, 6.81, 9.84], [-0.0, 9.82, 9.78], [-4.44, 5.04, 10.32], [0.0, 9.33, 11.72], [0.0, 7.55, 12.25], [-4.44, 4.57, 12.25], [-2.96, 5.78, 12.78], [1.48, 10.06, 14.17], [1.48, 8.29, 14.7], [0.0, 11.28, 14.7], [1.48, 6.51, 15.23], [0.0, 10.79, 16.63], [0.0, 9.02, 17.16], [1.48, 6.03, 17.16], [2.96, 7.25, 17.69], [-4.44, 5.55, 19.09], [1.48, 9.75, 19.61], [0.0, 6.77, 19.61], [1.48, 7.98, 20.14], [0.0, 6.28, 21.54], [0.0, 10.49, 22.07], [1.48, 7.5, 22.07], [2.95, 8.72, 22.59], [1.46, 7.07, 24.01], [-4.47, 5.25, 24.54], [0.01, 8.27, 24.48], [1.42, 9.44, 25.15], [0.03, 7.73, 27.31], [0.07, 5.72, 27.04], [1.55, 9.03, 27.05], [-3.16, 4.14, 28.03], [2.96, 7.83, 6.84], [2.96, 6.06, 7.41], [-1.48, 2.86, 7.43], [0.0, 4.23, 7.79], [-1.48, 2.61, 9.34], [4.44, 6.81, 9.84], [-2.96, 3.85, 9.78], [-1.48, 5.04, 10.32], [-2.96, 3.35, 11.72], [2.96, 7.55, 12.25], [-1.48, 4.57, 12.25], [0.0, 5.78, 12.78], [-1.48, 4.09, 14.17], [-1.48, 2.31, 14.7], [-2.96, 5.3, 14.7], [4.44, 6.51, 15.23], [-2.96, 4.82, 16.63], [-2.96, 3.04, 17.16], [4.44, 6.03, 17.16], [0.0, 1.27, 17.69], [-1.48, 5.55, 19.09], [-1.48, 3.78, 19.61], [2.96, 6.77, 19.61], [-1.48, 2.0, 20.14], [2.96, 6.28, 21.54], [-2.96, 4.51, 22.07], [-1.48, 1.52, 22.07], [0.02, 2.73, 22.59], [4.44, 6.99, 23.99], [-1.42, 5.25, 24.61], [3.0, 8.3, 24.54], [-1.46, 3.48, 24.96], [2.88, 7.71, 26.39], [2.72, 5.85, 26.79], [-1.41, 1.77, 27.47], [0.26, 4.0, 28.03], [-1.36, 9.67, 41.29], [3.39, 6.09, 38.83], [5.16, 5.49, 37.65], [2.79, 4.29, 37.67], [-1.35, 9.67, 36.54], [3.39, 6.08, 34.29], [2.22, 8.44, 32.09], [2.8, 4.28, 30.96], [5.19, 5.45, 30.85], [3.42, 6.0, 29.74], [2.2, 8.48, 41.29], [1.02, 10.87, 38.83], [-3.12, 4.29, 37.65], [0.43, 9.07, 37.67], [2.2, 8.48, 36.54], [1.02, 10.86, 34.29], [-0.16, 1.3, 32.06], [0.46, 9.04, 30.81], [-3.12, 4.3, 30.99], [-4.81, 4.85, 29.72], [-2.54, 6.09, 41.29], [2.2, 2.5, 38.83], [-1.94, 7.88, 37.65], [-4.31, 6.68, 37.67], [-2.54, 6.09, 36.54], [2.21, 2.5, 34.29], [0.99, 4.9, 32.11], [-4.3, 6.72, 30.77], [-1.93, 7.91, 30.78], [2.18, 2.6, 29.74], [1.01, 4.89, 41.29], [-0.17, 7.28, 38.83], [1.61, 6.68, 37.65], [-0.76, 5.49, 37.67], [1.02, 4.89, 36.54], [-0.16, 7.28, 34.29], [-1.3, 9.65, 32.09], [-0.77, 5.51, 30.84], [1.62, 6.65, 30.8], [-0.15, 7.26, 29.69], [-0.17, 1.31, 41.29], [-1.35, 3.7, 38.83], [0.43, 3.1, 37.65], [3.98, 7.88, 37.67], [-0.17, 1.31, 36.54], [-1.34, 3.69, 34.29], [-2.54, 6.13, 32.08], [3.97, 7.85, 30.85], [0.41, 3.11, 30.92], [-1.39, 3.71, 29.71]], "largest_force_eV_per_A": 0.069}, "notes_on_the_results": {"warnings": ["The Fermi level has reached r²SCAN's own conduction band, whose carriers hold it back, so the barriers are less sure. The edges are read just behind the relaxed atoms.", "The joined cell has rearranged, moving an atom of Ga in CuGaO₂ by 1.3 Å, and another search could end elsewhere.", "The crystals have begun to react or mix, and the values include that. These atoms have lost at least half of their shortest bonds to their own crystal, and are bonded to the other: 1 Ga of CuGaO₂ (from O to Gd)."]}, "run_times": ["structure search with the learned potential PET-MAD and D3 (194 atoms): 593 s on 16 vCPUs (AMD EPYC).", "r²SCAN+rVV10 potentials and edges of a bulk crystal in our DFT code (4 atoms): 4 s on 16 vCPUs (AMD EPYC).", "HSE06 band edges of a bulk crystal in our DFT code (4 atoms): 13 s on 16 vCPUs (Intel Xeon).", "r²SCAN+rVV10 relaxation of a slab in our DFT code, 2 runs (50 to 194 atoms): 176 to 5,390 s each on 16 vCPUs (AMD EPYC, Intel Xeon).", "r²SCAN+rVV10 single point of a slab in our DFT code (194 atoms): 835 s on 60 vCPUs (AMD EPYC).", "r²SCAN+rVV10 relaxation of a slab in our DFT code (144 atoms): 93 s on 16 vCPUs (AMD EPYC).", "r²SCAN+rVV10 single point of a slab in our DFT code (144 atoms): 195 s on 16 vCPUs (AMD EPYC).", "r²SCAN+rVV10 single point of a slab in our DFT code (50 atoms): 84 s on 16 vCPUs (AMD EPYC)."]}